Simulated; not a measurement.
{"reaction": "TaCl5 + HCOOH → Ta(HCOO)Cl4 + HCl", "what": "Protolysis in the gas: the HCOO of HCOOH takes the place of Cl on Ta, and that leaves with its H.", "abbreviations": {"HCOO": "formate"}, "about": "One reaction of two uncharged molecules in the gas. The first is a precursor for atomic layer or chemical vapour deposition, a fragment of one or the product of its earlier exchanges, and the other a co-reactant, etchant, by-product or radical that it may meet. Such reactions run where doses overlap, and are only analogues of those on a surface. The reaction was listed by rule, so the same pair may react faster in another way, and its molecules may never have been made. Each is taken as a monomer, though some, such as BH3 and many of Al's, dimerise. Formulas show which atoms are joined, and no multiple bonds.", "method": {"program": "PySCF 2.15.1, in Gaussian basis sets with density fitting. Elements beyond Kr have scalar-relativistic core potentials, and lighter ones no relativity.", "search": "The learned potential OrbMol-v2 searched each molecule's shapes, conformers and spins. It sought the path from random guesses with the bonds half made, and by drawing the free molecules together, and followed each saddle down on both sides. Isomers of one complex are taken to interconvert freely.", "structures": "The lowest few forms of each molecule and the lowest path's saddles were relaxed in ωB97X-D3(BJ), in def2-TZVP with def2-SVP on C and H. So were that path's intermediates, and the reactants' complex and the deepest one where the potential binds them by over 34 kJ/mol, in one whole spin. That functional also gave the harmonic vibrations (by finite differences), the dipoles, the Mayer bond orders and the Hirshfeld charges, whose free atoms are spherical, spin-restricted Hartree–Fock ones.", "energies": "Single points on those structures in def2-TZVPD, with no counterpoise correction. ωB97M-V is the main method, and each molecule has the spin that is lowest in it. Open shells are unrestricted, and so is a singlet saddle, pair's complex or molecule with a partly filled d shell, where ωB97X-D3(BJ) finds that lower. Those states were tested for stability only in that functional, from which the others start. The d⁰ molecules of Cr, Ru and Os were tested too, unless a doubt says otherwise, but are taken as open shells only where all four functionals prefer that by 8 kJ/mol or more, since exact exchange favours it. Other singlet molecules are restricted and untested. r²SCAN has no exact exchange, and usually puts barriers too low. Spin–orbit coupling is left out, but for the levels of free O, OH and halogen atoms, which are from separate first-order PBE0 runs in our DFT code.", "CCSD(T)": "On restricted Hartree–Fock orbitals with a frozen core, in def2-TZVPP, plus MP2's change on going to def2-QZVPP. It isn't extrapolated to a complete basis. Transition metals' outer s and p shells, and the d shells of Ga to Br and In to I, are correlated in these valence bases with no counterpoise correction, which overbinds their saddles and complexes (by up to 26 kJ/mol, or 39%, in a few tests in MP2).", "thermal_terms": "Ideal gases at 1 bar, of rigid rotors with unscaled harmonic vibrations, each in one conformer. The entropy of modes under about 100 cm⁻¹ is damped by Grimme's formula. All the methods share these terms.", "rates": "Transition-state theory from the free reactants over each saddle, with Eckart's tunnelling. That is in series with their meeting, as hard spheres 5 Å across, and with the products' parting, by detailed balance with such a meeting (or for a single product, with its falling apart at kT/h). They're forward rates, in the limit of high pressure, with any complex in a steady state. An error of 10 kJ/mol changes one eightfold at 300 °C. The shared entropies' error can be tenfold too, and isn't in the spread."}, "known_errors": ["Against measurements on small molecules, ωB97M-V missed three of our five marks. Its reaction enthalpies are off by 7 kJ/mol on average (8%) in 27 cases with no transition metal, which passed, and by 20 (24%) in 14 with one, which missed. Its 16 rates of abstraction are off threefold on average, which passed. Its 12 other rates are off twentyfold, and their changes between like cases by 106%, which missed. The worst are its only two of transition metals: Ti(NMe2)4 with NH3 is ten million times too slow, for no known reason, and Fe(CO)4 with H2, which changes spin, 20,000 times too fast. Its 20 activation energies are off by 7 kJ/mol (42%), which missed. In that order CCSD(T), which lacks that Ti case, is off by 6%, 16%, elevenfold, eightfold and 21%. Four more cases have no calculated rate. Nearly all the rates are of silanes and germanes, and none is of Mo, W, Ru, Rh or Ir, nor of an exchange between centres, a silylation, an addition to an oxo or a transfer of O.", "In 47 random cases with a rate, most of them small, a separate search from other random starts gave one over ten times higher in 1 (2%), by 300,000 times, and over ten times lower in 2.", "DFT refines only the potential's lowest saddle for a stage, unless that fails. "], "molecules": {"TaCl5": {"spin": "singlet", "reacting_bonds": ["Ta–Cl 2.27 Å, order 1.22"], "charges_e": ["Ta +0.61"], "dipole_D": 0.0, "symmetry_number": 6}, "HCOOH": {"spin": "singlet", "reacting_bonds": ["H–O 0.97 Å, order 0.95"], "dipole_D": 1.52, "symmetry_number": 1}, "Ta(HCOO)Cl4": {"spin": "singlet", "reacting_bonds": ["Ta–O 2.17 Å, order 0.57; summed over that group's 2 donor atoms, 1.14"], "charges_e": ["Ta +0.64"], "dipole_D": 1.87, "symmetry_number": 2}, "HCl": {"spin": "singlet", "reacting_bonds": ["H–Cl 1.28 Å, order 0.99"], "dipole_D": 1.26, "symmetry_number": 1}}, "reaction_enthalpy_at_298_K_kJ_mol": {"ωB97M-V": -28.4, "PW6B95-D3(BJ)": -19.9, "PBE0-D3(BJ)": -14.0, "r²SCAN-D4": -23.3, "CCSD(T)": -33.4, "range": "19.4 kJ/mol, 82% of their mean size", "signs": "agree"}, "of_which_zero_point_kJ_mol": -10.3, "reaction_entropy_at_298_K_J_mol_K": -26.2, "ωB97M-V_reaction_free_energy_at_1_bar_kJ_mol": {"100 °C": -18.6, "200 °C": -16.3, "300 °C": -14.2, "400 °C": -12.2}, "paths": [{"whole_spin": "singlet", "tries": 192, "path": "The lowest found. A lower one may exist.", "stages": [{"saddle_between": "the reactants' complex and the products' complex, by descents in DFT", "imaginary_mode_cm-1": "177i", "enthalpy_over_the_free_reactants_at_298_K_kJ_mol": {"ωB97M-V": -6.7, "PW6B95-D3(BJ)": -0.1, "PBE0-D3(BJ)": 4.0, "r²SCAN-D4": -1.3, "CCSD(T)": -7.4, "range": "11.4 kJ/mol, of values near zero", "signs": "differ"}, "of_which_zero_point_kJ_mol": -7.9, "entropy_at_298_K_J_mol_K": -141.4, "parting": ["Ta–Cl 2.83 Å, order 0.32", "H–O 4.08 Å, order 0.00"], "forming": ["Ta–O 1.91 Å, order 1.00; summed over that group's 2 donor atoms, 1.04", "H–Cl 1.29 Å, order 0.95"], "charge_on_the_first_reactants_atoms_e": 0.04, "structure_Å": "Ta 0.00 0.00 0.00; Cl -1.02 -2.06 -0.36; Cl 2.28 -1.67 0.01; Cl 1.66 1.59 0.29; Cl -1.81 1.33 0.02; Cl 0.07 -0.51 2.26; O 0.38 0.03 -1.87; C 0.68 -0.58 -3.04; H 0.17 -0.09 -3.89; O 1.41 -1.52 -3.13; H 1.77 -2.56 0.80"}], "lowest_complexes_found": [{"what": "the reactants' complex", "enthalpy_over_the_free_reactants_at_298_K_kJ_mol": {"ωB97M-V": -87.5, "PW6B95-D3(BJ)": -81.2, "PBE0-D3(BJ)": -82.1, "r²SCAN-D4": -86.0, "range": "6.3 kJ/mol, 7% of their mean size", "signs": "agree"}, "entropy_at_298_K_J_mol_K": -157.4, "parting": ["Ta–Cl 2.41 Å, order 0.89", "H–O 1.00 Å, order 0.87"], "forming": ["Ta–O 2.22 Å, order 0.40", "H–Cl 2.08 Å, order 0.14"], "charge_on_the_first_reactants_atoms_e": -0.2}]}], "rates": {"°C": [100, 200, 300, 400], "log10_rate_constant_cm3_per_molecule_and_s": {"ωB97M-V": [-12.9, -13.0, -13.0, -13.0], "PW6B95-D3(BJ)": [-13.9, -13.7, -13.6, -13.5], "PBE0-D3(BJ)": [-14.4, -14.2, -14.0, -13.8], "r²SCAN-D4": [-13.7, -13.6, -13.5, -13.4], "CCSD(T)": [-12.8, -12.9, -12.9, -12.9], "range": [1.6, 1.3, 1.1, 0.9]}, "ωB97M-V_log10_chance_per_collision": [-3.5, -3.6, -3.6, -3.6], "ωB97M-V_limited_at_300_°C_by": "a saddle", "ωB97M-V_tunnelling_factor_at_the_highest_saddle": [1.0, 1.0, 1.0, 1.0]}, "run_times": ["search over shapes, conformers and spins, with the learned potential OrbMol-v2, 4 runs (2 to 9 atoms): 10 to 44 s each on 4 vCPUs (AMD EPYC).", "ωB97X-D3(BJ) relaxations and vibrations, and single points in four functionals, in PySCF, 2 runs (6 to 9 atoms): 623 to 899 s each on 8 vCPUs (AMD EPYC).", "ωB97X-D3(BJ) relaxations and vibrations, and single points in four functionals, in PySCF, 2 runs (2 to 5 atoms): 8 to 63 s each on 4 vCPUs (AMD EPYC).", "search for a reaction's path, with the learned potential OrbMol-v2, 2 runs (11 atoms): 303 to 565 s each on 16 vCPUs (AMD EPYC).", "ωB97X-D3(BJ) saddle search and vibrations, and single points in four functionals, in PySCF (11 atoms): 2,658 s on 16 vCPUs (AMD EPYC).", "ωB97X-D3(BJ) relaxation of a complex, its vibrations, and single points in four functionals, in PySCF (11 atoms): 1,022 s on 16 vCPUs (Intel Xeon).", "CCSD(T) in a triple-zeta basis, and MP2 in that and a quadruple-zeta one, in PySCF (11 atoms): 3,074 s on 32 vCPUs (AMD EPYC).", "CCSD(T) in a triple-zeta basis, and MP2 in that and a quadruple-zeta one, in PySCF, 2 runs (6 to 9 atoms): 460 to 2,225 s each on 16 vCPUs (AMD EPYC).", "CCSD(T) in a triple-zeta basis, and MP2 in that and a quadruple-zeta one, in PySCF, 2 runs (2 to 5 atoms): 4 to 26 s each on 4 vCPUs (AMD EPYC)."]}